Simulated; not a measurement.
{"material": "F-43m CdSe(110) on Fm-3m K₂O(110)", "family": "junctions of semiconductors and insulators", "design": {"substrate": "K2O", "film": "CdSe F-43m", "fit": 1}, "method": "One abrupt interface between two stoichiometric slabs in vacuum, at 0 K, with the film strained to the substrate. Indices are on the axes of each space group's standard setting. Each crystal was relaxed beforehand in r²SCAN+rVV10 in VASP. The learned potential PET-MAD ranked its faces and endings, and with D3 chose the arrangement, and but for magnetic metals and some other magnets set the film's thinning and inner displacements and each slab's far face, which DFT holds as they are. r²SCAN+rVV10 in our DFT code (PAW, 480 eV, dipole correction) relaxed up to 6 Å on each side of the interface, and the same atoms of each slab alone, for up to three pairs of endings. The values are those of the pair with the highest work of separation less the cost of its two cuts, which is the potential's less what the bare slabs gain in DFT. Band edges are those of the unstrained bulk crystals in HSE06, plus any spin–orbit shift from r²SCAN in VASP, lined up by the atoms' potentials in each slab's middle, and followed to the interface along any field there.", "check_against_measurements": {"summary": "The valence offsets were compared with published measurements on 103 pairs, whatever face was measured, and the conduction offsets on 40, many of them derived from measured gaps. They were 0.91 and 0.93 eV off (root mean square). Half of the valence offsets were within 0.38 eV, but 19 missed by over 1 eV, and the worst by 3.9 eV. Sorted afterwards, those with a face that is said to be made neutral by a partly filled plane, or with a warning of a field, did no better than predicting no change, and those with a gap of over 6 eV were about 1.2 eV off. The work and the dipole are unchecked. About a fifth of the library was added after this comparison: most of its magnets, ordered alloys and semimetals, every crystal of over 24 atoms, and those with Pr, Nd or a noble gas.", "properties": {"valence offset": {"bar": "missed, with a mean error in a change of 0.92 eV, against a bar of 0.35 and 1.76 for predicting no change", "least_change_taken_as_resolved": "0.95 eV"}, "conduction offset": {"bar": "missed, with a mean error in a change of 0.70 eV, against a bar of 0.35 and 1.42 for predicting no change", "least_change_taken_as_resolved": "0.95 eV"}}}, "known_limit": "Our DFT code often warns that a k-mesh, which is shifted off Γ, lacks the crystal's symmetry. For 107 bulk crystals with that warning, the HSE06 gaps were within 0.1 eV of VASP's. Its effect on the slabs is untested.", "warnings": ["Nothing tests how far the two crystals would react in time, or whether this interface could be grown. Other faces, endings or oxygen contents can give very different values."], "substrate": {"formula": "K2O", "space_group": "Fm-3m", "lattice_lengths_A": [6.331, 6.331, 6.331], "face": "(110)", "cells_in_the_ending": 1, "outer_planes_before_relaxing": "K₂O, K₂O at 2.2 Å", "on_the_relaxed_bare_face": "each element's outermost atom lies at a depth of 0.0 Å for K and 0.3 Å for O", "hse06_gap_eV": 3.22, "r2scan_rvv10_gap_without_spin_orbit_coupling_eV": 2.21, "spin_orbit_coupling_included": false, "bare_ionisation_energy_eV": 3.21, "bare_electron_affinity_eV": -0.0}, "film": {"formula": "CdSe", "space_group": "F-43m", "lattice_lengths_A": [6.111, 6.111, 6.111], "face": "(110)", "cells_in_the_ending": 1, "outer_planes_before_relaxing": "CdSe, CdSe at 2.2 Å", "on_the_relaxed_bare_face": "each element's outermost atom lies at a depth of 0.0 Å for Se and 0.7 Å for Cd", "note": "The lattice lengths are the unstrained crystal's, and the bare levels the strained film's.", "hse06_gap_eV": 1.39, "r2scan_rvv10_gap_without_spin_orbit_coupling_eV": 1.01, "spin_orbit_coupling_included": true, "bare_ionisation_energy_eV": 6.18, "bare_electron_affinity_eV": 4.79}, "fit": "1 cell of CdSe(110) on 1 of K₂O(110), with [1-10] along [1-10], in 28.3 Å² and 49 atoms; the film is strained by +3.6% and +3.6% in the plane and −3.3% along its normal", "values": {"valence_offset_eV": 0.29, "conduction_offset_eV": -1.54, "work_of_separation_J_per_m2": 1.13, "shortest_distance_across_A": 2.16, "interface_dipole_eV": 3.25, "alignment": "straddling (type I), with the lower conduction edge in CdSe and the higher valence edge in CdSe"}, "standard_errors": {}, "definitions": {"valence_offset_eV": "The film's valence edge less the substrate's.", "conduction_offset_eV": "The film's conduction edge less the substrate's.", "work_of_separation_J_per_m2": "The energy to part the interface into two relaxed slabs, with the film still strained.", "shortest_distance_across_A": "The shortest distance between an atom of the substrate and one of the film.", "interface_dipole_eV": "How far joining raises the film's levels against the substrate's, from where a common vacuum level puts them."}, "search": ["the learned potential PET-MAD, with D3's dispersion, relaxed 32 placings, and has a work of separation of 1.23 J/m² for this one", "K₂O ends, before relaxing and in one cell of its face, in K₂O, K₂O at 2.2 Å", "CdSe ends, before relaxing and in one cell of its face, in CdSe, CdSe at 2.2 Å"], "other_endings": [], "bonding": "shortest distance across 2.16 Å (Cd–O, the film's atom first); contacts within 1.17 times their covalent radii and 0.7 Å of both atoms' shortest: Cd–O 3.5 per nm² at 2.16 Å, Se–K 7.1 per nm² at 3.02–3.16 Å, Cd–K 3.5 per nm² at 3.77 Å", "structure": {"cell_A": [[4.477, 0.0, 0.0], [0.0, 6.331, 0.0], [0.0, 0.0, 56.0]], "symbols": "K K O K K O K K O K K O K K O K K O K K O K K O K K O Cd Se Cd Se Cd Se Cd Se Cd Se Cd Se Cd Se Cd Se Cd Se Cd Se Cd Se", "substrate_atoms": 27, "positions_from_the_learned_potential_A": [[2.24, 1.49, 7.36], [2.24, 4.84, 7.36], [4.47, 6.33, 7.64], [0.0, 4.73, 9.69], [4.47, 1.6, 9.69], [2.23, 3.17, 9.55], [2.24, 1.58, 11.9], [2.24, 4.75, 11.9], [0.0, 0.0, 11.9], [0.0, 4.75, 14.14], [0.0, 1.58, 14.14], [2.24, 3.17, 14.14], [2.24, 1.58, 16.38], [2.24, 4.75, 16.38], [0.0, 0.0, 16.38], [0.0, 4.75, 18.62], [0.0, 1.58, 18.62], [2.24, 3.17, 18.62], [2.24, 1.57, 20.92], [2.24, 4.76, 20.77], [4.47, 6.31, 20.87], [0.0, 4.7, 22.93], [4.48, 1.64, 23.38], [2.24, 3.23, 23.0], [2.23, 1.44, 26.34], [2.24, 4.95, 24.95], [4.47, 0.02, 25.47], [0.01, 5.21, 47.96], [2.25, 4.05, 48.64], [2.25, 2.49, 46.52], [0.01, 0.99, 46.4], [0.01, 5.66, 44.29], [2.25, 4.15, 44.36], [2.24, 2.53, 42.25], [0.01, 1.02, 42.25], [0.01, 5.69, 40.16], [2.24, 4.19, 40.16], [2.24, 2.53, 38.07], [0.01, 1.02, 38.07], [0.01, 5.69, 35.98], [2.24, 4.19, 35.98], [2.24, 2.53, 33.89], [0.01, 1.02, 33.89], [0.01, 5.74, 31.75], [2.24, 4.24, 31.86], [2.25, 2.5, 29.9], [0.01, 1.02, 29.59], [0.0, 5.54, 27.5], [2.24, 4.18, 27.85]], "relaxed_positions_A": [[2.24, 1.49, 7.36], [2.24, 4.84, 7.36], [4.47, 6.33, 7.64], [0.0, 4.73, 9.69], [4.47, 1.6, 9.69], [2.23, 3.17, 9.55], [2.24, 1.58, 11.9], [2.24, 4.75, 11.9], [0.0, 0.0, 11.9], [0.0, 4.75, 14.14], [0.0, 1.58, 14.14], [2.24, 3.17, 14.14], [2.24, 1.58, 16.38], [2.24, 4.75, 16.38], [0.0, 0.0, 16.38], [0.0, 4.75, 18.62], [0.0, 1.58, 18.62], [2.24, 3.17, 18.62], [2.24, 1.58, 20.91], [2.24, 4.76, 20.77], [4.48, 6.32, 20.88], [0.0, 4.71, 22.93], [4.48, 1.64, 23.36], [2.24, 3.23, 23.01], [2.24, 1.44, 26.29], [2.24, 4.94, 24.94], [4.48, 0.02, 25.48], [0.02, 5.2, 47.96], [2.25, 4.04, 48.64], [2.25, 2.48, 46.52], [0.01, 0.98, 46.41], [0.01, 5.65, 44.29], [2.25, 4.14, 44.37], [2.24, 2.52, 42.25], [0.01, 1.01, 42.25], [0.01, 5.68, 40.16], [2.24, 4.18, 40.16], [2.24, 2.52, 38.07], [0.01, 1.01, 38.07], [0.01, 5.68, 35.98], [2.24, 4.18, 35.98], [2.24, 2.52, 33.89], [0.01, 1.01, 33.89], [0.01, 5.73, 31.74], [2.24, 4.24, 31.89], [2.24, 2.5, 29.91], [0.01, 1.02, 29.6], [0.0, 5.55, 27.49], [2.24, 4.18, 27.87]], "largest_force_eV_per_A": 0.069}, "run_times": ["structure search with the learned potential PET-MAD and D3 (49 atoms): 115 s on 16 vCPUs (AMD EPYC).", "r²SCAN+rVV10 potentials and edges of a bulk crystal in our DFT code, 2 runs (2 to 3 atoms): 6 to 8 s each on 16 vCPUs (AMD EPYC, Intel Xeon).", "HSE06 band edges of a bulk crystal in our DFT code, 2 runs (2 to 3 atoms): 5 to 11 s each on 16 vCPUs (AMD EPYC, Intel Xeon).", "r²SCAN+rVV10 relaxation of a slab in our DFT code, 3 runs (22 to 49 atoms): 36 to 192 s each on 16 vCPUs (AMD EPYC, Intel Xeon).", "r²SCAN+rVV10 single point of a slab in our DFT code, 3 runs (22 to 49 atoms): 32 to 150 s each on 16 vCPUs (Intel Xeon)."]}